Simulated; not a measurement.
{"formula": "Fr3TcO4", "space_group": "Pmn2_1", "property": "relaxed structure and formation energy", "method": {"name": "r²SCAN+rVV10", "program": "dft", "known_error": "On compounds with a large volume per atom in our tests, it missed measured formation enthalpies by 0.06 eV per atom and volumes by 1.7% on average."}, "notes": ["DFT took every step of the relaxation. No distortion of lower symmetry was looked for, except any that an order of spins or orbitals brings, so the crystal may be unstable against one.", "The values with spin–orbit coupling rest on a further run, with no atom moved and the spins started along c. All the others leave it out.", "The hull is built from a list of measured and predicted phases of these elements, in the same method. Most of those were relaxed by a learned potential and then loosely by DFT, which in a few left the potential's cell as it was.", "The density takes Tc's mass number as 98.", "A label such as Fr1 counts that element's sites, in the structure's order.", "The formation energy is relative to bcc Fr (a calculated form, as the solid has never been made), hcp Tc and O₂ molecules.", "Nearly all the compounds of Fr from which the hull is built are copies of like elements' compounds, so a missing competing phase is likelier than usual.", "Its gap is called direct or indirect in the zone of the magnetic cell, which is twice as large as the crystal's primitive cell and folds its bands.", "Without a U, the gap in r²SCAN+rVV10 of a compound with moments on an open d shell can be several times too narrow.", "r²SCAN+rVV10 can choose the wrong magnetic order, or give one to a crystal that really has none."], "caution": "Some of these results are doubtful; see the notes after them.", "structure": {"cell": {"a": 8.681, "b": 7.384, "c": 6.851}, "sites": [["Fr", "2a", 0, 0.0938, 0], ["Fr", "4b", 0.2348, 0.3603, 0.4924], ["Tc", "2a", 0, 0.8351, 0.481], ["O", "2a", 0, 0.0816, 0.455], ["O", "2a", 0, 0.735, 0.2347], ["O", "4b", 0.174, 0.7606, 0.6071]], "relaxed_in": "r²SCAN+rVV10", "before_relaxation": {"source": "a guess, made by putting other elements into another crystal's structure, with its cell estimated from like compounds, by learned potentials and a fit to DFT's volumes", "space_group": "Pmn2_1", "cell": {"a": 8.962, "b": 7.832, "c": 6.848}, "sites": [["Fr", "2a", 0, 0.1341, 0], ["Fr", "4b", 0.2404, 0.3321, 0.4925], ["Tc", "2a", 0, 0.8216, 0.4735], ["O", "2a", 0, 0.0511, 0.5356], ["O", "2a", 0, 0.8, 0.2033], ["O", "4b", 0.1727, 0.7164, 0.5572]]}}, "values": {"formation_energy_eV_per_atom": -1.669, "energy_above_hull_meV_per_atom": 0, "band_gap_eV": 0.36, "gap_is_direct": true, "least_direct_gap_eV": 0.36, "density_g_per_cm3": 6.28, "volume_Å3_per_atom": 27.44, "magnetic_order": "antiferromagnetic", "kind_of_order_is_decided_in_this_method": true, "net_moment_μB_per_formula_unit": 0.0, "formation_energy_with_spin_orbit_eV_per_atom": -1.675, "band_gap_with_spin_orbit_eV": 0.35, "dimensions_of_bonding": 3, "is_polar": true, "nearest_neighbours_Å": {"Tc–O": 1.83, "Fr–O": 2.9}, "neighbours": {"Fr1": "7 O (4 at 3.10 to 3.12 and 3 at 3.73 to 3.95 Å) and 1 Tc at 3.81 Å [2 more O at 4.54 Å]", "Fr2": "5 O (4 at 2.90 to 3.10 and 1 at 3.86 Å) [1 more O at 4.38 Å]", "Tc": "4 O (3 at 1.83 and 1 at 1.84 Å) [TcO₄ tetrahedron]", "O1": "1 Tc at 1.83 Å and 4 Fr (2 at 2.91, 1 at 3.12 and 1 at 3.73 Å)", "O2": "1 Tc at 1.84 Å and 5 Fr (2 at 2.92, 1 at 3.10 and 2 at 3.86 Å)", "O3": "1 Tc at 1.83 Å and 4 Fr (3 at 2.90 to 3.11 and 1 at 3.95 Å)"}, "lowest_mixture_of_other_formulas": [{"formula": "Fr4TcO5", "space_group": "I4", "share_of_atoms": 0.417, "formation_energy_eV_per_atom": -1.666, "structure_is_by_analogy": true}, {"formula": "Fr3TcO3", "space_group": "P2_1/m", "share_of_atoms": 0.292, "formation_energy_eV_per_atom": -1.486, "structure_is_by_analogy": true}, {"formula": "Fr2TcO4", "space_group": "Pnma", "share_of_atoms": 0.292, "formation_energy_eV_per_atom": -1.846, "structure_is_by_analogy": true}], "energy_above_that_mixture_meV_per_atom": -3, "lower_form_from_a_second_start": {"space_group": "Imm2", "cell": {"a": 6.492, "b": 9.108, "c": 6.957}, "sites": [["Fr", "2a", 0, 0, 0], ["Fr", "4d", 0, 0.2393, 0.4888], ["Tc", "2b", 0, 0.5, 0.0314], ["O", "4c", 0.2767, 0, 0.693], ["O", "4d", 0, 0.3323, 0.8883]]}}, "notes_on_the_results": {"notes": ["The crystal's relaxation moved far from the starting structure.", "Started from a learned potential's guess instead, DFT relaxes the crystal into another form, with space group Imm2 and 25.71 Å³ per atom, which is 31 meV per atom lower, and which the energy above the hull doesn't count. That form is antiferromagnetic, with moments of up to 0.89 μB within atomic spheres.", "Neighbours in that form: Fr1 has 4 O (2 at 2.79 and 2 at 3.12 Å) [FrO₄, all to one side, with angles of 79, 80 and 151°]. Fr2 has 7 O at 2.91 to 3.46 Å. Tc has 4 O (2 at 1.82 and 2 at 1.83 Å) [TcO₄ tetrahedron, angles 104 to 114°]. O1 has 1 Tc at 1.83 Å and 5 Fr (1 at 2.79, 2 at 3.16 and 2 at 3.46 Å). O2 has 1 Tc at 1.82 Å and 4 Fr (1 at 2.91, 1 at 3.12 and 2 at 3.38 Å). The shortest Fr–Tc distance is 3.92 Å.", "The other values and the later notes are of the crystal, and not of that form.", "Another structure of this formula, one built by analogy with a form of Cs₃TcO₄, in space group Pmn2_1 too, lies 1 meV per atom above the crystal, which counts as a tie, and its volume is about 2% larger.", "Technetium and francium have no stable isotopes, so this crystal is radioactive.", "Spin–orbit coupling changes the gap by at most a third, and on average narrows the direct gaps by under a third of the least one, so the bands are taken not to be inverted by it. Its band edges weren't searched for again with spin–orbit coupling, so its gap with that may be too wide."]}, "run_times": {"relaxation_and_ground_state": ["The learned potential PET-MAD, first guess at the structure, which DFT may not use (16 atoms): 19 s on 4 vCPUs (AMD EPYC).", "r²SCAN+rVV10 single point, 11 runs (16 atoms): from 44 s (36 k-points, light settings) to 2.6 min (24 k-points, spin-polarised) on 4 vCPUs (Intel Xeon), summing to 17 min.", "r²SCAN+rVV10 single point, 17 runs (spin-polarised): from 20 s (16 atoms, 36 k-points, light settings) to 1.9 min (32 atoms, 48 k-points) on 16 vCPUs, summing to 17 min.", "r²SCAN+rVV10 relaxation, 5 runs (spin-polarised): from 1.8 min (16 atoms, 24 k-points, 5 steps) to 26 min (16 atoms, 48 k-points, 28 steps) on 16 vCPUs, summing to 62 min.", "r²SCAN+rVV10 single point with band energies, 3 runs (32 atoms, spin-polarised): from 2.8 min (18 k-points, bands at 12 k-points) to 7.5 min (48 k-points, bands at 52 k-points) on 16 vCPUs (Intel Xeon), summing to 16 min.", "r²SCAN+rVV10+SOC single point with band energies (32 atoms, 18 k-points, bands at 12 k-points): 19 min on 16 vCPUs (Intel Xeon).", "Together these used 31 vCPU-hours."]}}